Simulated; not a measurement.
{"material": "I4/mmm Ba₄Sb₂O(001) on P-4m2 AlInP₂(100) [zincblende (110)]", "family": "junctions of semiconductors and insulators", "design": {"substrate": "AlInP2", "film": "Ba4Sb2O", "fit": 1}, "method": "One abrupt interface between two stoichiometric slabs in vacuum, at 0 K, with the film strained to the substrate. Indices are on the axes of each space group's standard setting. Each crystal was relaxed beforehand in r²SCAN+rVV10 in VASP. The learned potential PET-MAD ranked its faces and endings, and with D3 chose the arrangement, and but for magnetic metals and some other magnets set the film's thinning and inner displacements and each slab's far face, which DFT holds as they are. r²SCAN+rVV10 in our DFT code (PAW, 480 eV, dipole correction) relaxed up to 6 Å on each side of the interface, and the same atoms of each slab alone, for up to three pairs of endings. The values are those of the pair with the highest work of separation less the cost of its two cuts, which is the potential's less what the bare slabs gain in DFT. Band edges are those of the unstrained bulk crystals in HSE06, plus any spin–orbit shift from r²SCAN in VASP, lined up by the atoms' potentials in each slab's middle, and followed to the interface along any field there.", "check_against_measurements": {"summary": "The valence offsets were compared with published measurements on 103 pairs, whatever face was measured, and the conduction offsets on 40, many of them derived from measured gaps. They were 0.91 and 0.93 eV off (root mean square). Half of the valence offsets were within 0.38 eV, but 19 missed by over 1 eV, and the worst by 3.9 eV. Sorted afterwards, those with a face that is said to be made neutral by a partly filled plane, or with a warning of a field, did no better than predicting no change, and those with a gap of over 6 eV were about 1.2 eV off. The work and the dipole are unchecked. About a fifth of the library was added after this comparison: most of its magnets, ordered alloys and semimetals, every crystal of over 24 atoms, and those with Pr, Nd or a noble gas.", "properties": {"valence offset": {"bar": "missed, with a mean error in a change of 0.92 eV, against a bar of 0.35 and 1.76 for predicting no change", "least_change_taken_as_resolved": "0.95 eV"}, "conduction offset": {"bar": "missed, with a mean error in a change of 0.70 eV, against a bar of 0.35 and 1.42 for predicting no change", "least_change_taken_as_resolved": "0.95 eV"}}}, "known_limit": "Our DFT code often warns that a k-mesh, which is shifted off Γ, lacks the crystal's symmetry. For 107 bulk crystals with that warning, the HSE06 gaps were within 0.1 eV of VASP's. Its effect on the slabs is untested.", "warnings": ["Under this face, AlInP₂'s ordered cell has planes with unlike shares of In and Al, where a random alloy's are alike. So its bare levels and the values belong to this ordering and ending, and needn't be the alloy's.", "AlInP₂ is a small ordered cell, which stands for a crystal whose mixed atoms are usually disordered. Its gap and band edges may differ from a random one's by a few tenths of an eV.", "Nothing tests how far the two crystals would react in time, or whether this interface could be grown. Other faces, endings or oxygen contents can give very different values."], "caution": "Some of these results are doubtful; see the notes after them.", "substrate": {"formula": "AlInP2", "space_group": "P-4m2", "lattice_lengths_A": [4.0, 4.0, 5.688], "face": "(100)", "cells_in_the_ending": 1, "outer_planes_before_relaxing": "InP, AlP at 2.0 Å", "on_the_relaxed_bare_face": "each element's outermost atom lies at a depth of 0.0 Å for P, 0.6 Å for In and 2.1 Å for Al", "hse06_gap_eV": 2.19, "r2scan_rvv10_gap_without_spin_orbit_coupling_eV": 1.84, "spin_orbit_coupling_included": true, "bare_ionisation_energy_eV": 5.78, "bare_electron_affinity_eV": 3.59}, "film": {"formula": "Ba4Sb2O", "space_group": "I4/mmm", "lattice_lengths_A": [5.251, 5.251, 18.231], "face": "(001)", "cells_in_the_ending": 1, "outer_planes_before_relaxing": "Ba, Sb at 0.6 Å", "on_the_relaxed_bare_face": "each element's outermost atom lies at a depth of 0.0 Å for Ba, 0.5 Å for Sb and 2.6 Å for O", "note": "The lattice lengths are the unstrained crystal's, and the bare levels the strained film's.", "hse06_gap_eV": 0.96, "r2scan_rvv10_gap_without_spin_orbit_coupling_eV": 0.91, "spin_orbit_coupling_included": true, "bare_ionisation_energy_eV": 3.42, "bare_electron_affinity_eV": 2.46}, "fit": "5 cells of Ba₄Sb₂O(001) on 6 of AlInP₂(100), with [120] along [001], in 136.5 Å² and 225 atoms; the film is strained by +2.2% and −3.1% in the plane and +0.5% along its normal", "values": {"valence_offset_eV": 0.87, "conduction_offset_eV": -0.36, "work_of_separation_J_per_m2": 0.57, "shortest_distance_across_A": 2.98, "interface_dipole_eV": -1.5, "alignment": "straddling (type I), with the lower conduction edge in Ba₄Sb₂O and the higher valence edge in Ba₄Sb₂O"}, "standard_errors": {}, "definitions": {"valence_offset_eV": "The film's valence edge less the substrate's.", "conduction_offset_eV": "The film's conduction edge less the substrate's.", "work_of_separation_J_per_m2": "The energy to part the interface into two relaxed slabs, with the film still strained.", "shortest_distance_across_A": "The shortest distance between an atom of the substrate and one of the film.", "interface_dipole_eV": "How far joining raises the film's levels against the substrate's, from where a common vacuum level puts them."}, "search": ["the learned potential PET-MAD, with D3's dispersion, relaxed 32 placings of 2 pairs of endings, and has a work of separation of 0.61 J/m² for this one", "AlInP₂ ends, before relaxing and in one cell of its face, in InP, AlP at 2.0 Å", "Ba₄Sb₂O ends, before relaxing and in one cell of its face, in Ba, Sb at 0.6 Å", "AlInP₂'s indices are on its ordered cell's axes, and its (100) is the (110) face of its parent zincblende"], "other_endings": ["in the same DFT with AlInP₂ ending in AlP, InP at 2.0 Å, which ranks 0.08 J/m² behind: valence offset +1.27 eV, conduction offset +0.04 eV, dipole −1.26 eV and work of separation 0.49 J/m², with a bare ionisation energy of 5.95 eV for AlInP₂ and Sb–Al nearest across (its joined cell's furthest atom, of Al, moved 0.80 Å; less sure, for the start of a reaction or of mixing)"], "bonding": "shortest distance across 2.98 Å (Ba–P, the film's atom first); contacts within 1.17 times their covalent radii and 0.7 Å of both atoms' shortest: Ba–P 5.1 per nm² at 2.98–3.51 Å, Sb–In 2.9 per nm² at 3.02–3.25 Å, Ba–In 4.4 per nm² at 3.48–3.74 Å", "structure": {"cell_A": [[0.0, 11.376, 0.0], [-11.999, 0.0, 0.0], [0.0, 0.0, 60.48]], "symbols": "Al P In P Al P In P Al P In P Al P In P Al P In P Al P In P Al P In P Al P In P Al P In P Al P In P Al P In P Al P In P Al P In P Al P In P Al P In P Al P In P Al P In P Al P In P Al P In P Al P In P Al P In P Al P In P Al P In P Al P In P Al P In P Al P In P Al P In P Al P In P Al P In P Al P In P Ba Sb Ba Ba O Sb Ba Ba Sb Ba Ba O Sb Ba Ba Sb Ba Ba O Sb Ba Ba Sb Ba Ba O Sb Ba Ba Sb Ba Ba O Sb Ba Ba Sb Ba Ba O Sb Ba Ba Sb Ba Ba O Sb Ba Ba Sb Ba Ba O Sb Ba Ba Sb Ba Ba O Sb Ba Ba Sb Ba Ba O Sb Ba Ba Sb Ba Ba O Sb Ba Ba Sb Ba Ba O Sb Ba Ba Sb Ba Ba O Sb Ba Ba Sb Ba Ba O Sb Ba Ba Sb Ba Ba O Sb Ba", "substrate_atoms": 120, "positions_from_the_learned_potential_A": [[-6.0, 2.47, 8.33], [-8.0, 1.45, 7.66], [-8.0, 0.02, 9.78], [-6.0, 4.16, 9.95], [-6.0, 2.83, 11.93], [-8.0, 1.53, 11.87], [-8.0, 0.0, 13.9], [-6.0, 4.14, 13.9], [-6.0, 2.84, 15.9], [-8.0, 1.55, 15.9], [-8.0, 0.0, 17.9], [-6.0, 4.14, 17.9], [-6.0, 2.84, 19.9], [-8.0, 1.55, 19.9], [-8.03, 0.02, 21.94], [-6.0, 4.12, 21.89], [-6.06, 2.82, 23.88], [-8.03, 1.48, 24.03], [-8.14, 11.23, 26.06], [-6.01, 4.05, 25.89], [-6.0, 8.16, 8.33], [-8.0, 7.14, 7.66], [-8.0, 5.71, 9.78], [-6.0, 9.85, 9.95], [-6.0, 8.52, 11.93], [-8.0, 7.21, 11.87], [-8.0, 5.69, 13.9], [-6.0, 9.83, 13.9], [-6.0, 8.53, 15.9], [-8.0, 7.24, 15.9], [-8.0, 5.69, 17.9], [-6.0, 9.83, 17.9], [-6.0, 8.53, 19.9], [-8.0, 7.24, 19.9], [-7.99, 5.68, 21.9], [-6.01, 9.88, 21.81], [-6.04, 8.69, 23.82], [-7.94, 7.26, 23.88], [-7.82, 5.84, 25.95], [-5.98, 9.92, 25.79], [-2.0, 2.47, 8.33], [-4.0, 1.45, 7.66], [-4.0, 0.02, 9.78], [-2.0, 4.16, 9.95], [-2.0, 2.83, 11.93], [-4.0, 1.53, 11.87], [-4.0, 0.0, 13.9], [-2.0, 4.14, 13.9], [-2.0, 2.84, 15.9], [-4.0, 1.55, 15.9], [-4.0, 0.0, 17.9], [-2.0, 4.14, 17.9], [-2.0, 2.84, 19.9], [-4.0, 1.55, 19.9], [-3.98, 11.37, 21.91], [-1.97, 4.15, 21.87], [-2.01, 2.83, 23.82], [-4.01, 1.58, 23.9], [-4.21, 0.37, 26.1], [-2.08, 4.04, 25.81], [-2.0, 8.16, 8.33], [-4.0, 7.14, 7.66], [-4.0, 5.71, 9.78], [-2.0, 9.85, 9.95], [-2.0, 8.52, 11.93], [-4.0, 7.21, 11.87], [-4.0, 5.69, 13.9], [-2.0, 9.83, 13.9], [-2.0, 8.53, 15.9], [-4.0, 7.24, 15.9], [-4.0, 5.69, 17.9], [-2.0, 9.83, 17.9], [-2.0, 8.53, 19.9], [-4.0, 7.24, 19.9], [-4.0, 5.67, 21.83], [-1.98, 9.8, 21.99], [-1.99, 8.54, 24.05], [-4.04, 7.38, 23.83], [-4.1, 5.3, 25.09], [-2.16, 9.99, 26.12], [-10.0, 2.47, 8.33], [-0.0, 1.45, 7.66], [-12.0, 0.02, 9.78], [-10.0, 4.16, 9.95], [-10.0, 2.83, 11.93], [-12.0, 1.53, 11.87], [0.0, 0.0, 13.9], [-10.0, 4.14, 13.9], [-10.0, 2.84, 15.9], [0.0, 1.55, 15.9], [0.0, 0.0, 17.9], [-10.0, 4.14, 17.9], [-10.0, 2.84, 19.9], [0.0, 1.55, 19.9], [-0.0, 0.01, 21.88], [-10.02, 4.16, 21.87], [-9.89, 2.91, 23.87], [-11.95, 1.58, 23.98], [-11.92, 10.79, 25.26], [-9.78, 4.12, 25.83], [-10.0, 8.16, 8.33], [-0.0, 7.14, 7.66], [-12.0, 5.71, 9.78], [-10.0, 9.85, 9.95], [-10.0, 8.52, 11.93], [-12.0, 7.21, 11.87], [0.0, 5.69, 13.9], [-10.0, 9.83, 13.9], [-10.0, 8.53, 15.9], [0.0, 7.24, 15.9], [0.0, 5.69, 17.9], [-10.0, 9.83, 17.9], [-10.0, 8.53, 19.9], [0.0, 7.24, 19.9], [-0.01, 5.74, 21.97], [-10.02, 9.82, 21.87], [-10.01, 8.41, 23.76], [-0.04, 7.16, 24.13], [-11.94, 5.32, 26.05], [-9.94, 9.53, 25.76], [-8.1, 3.32, 52.82], [-11.69, 4.45, 52.25], [-2.1, 3.32, 49.8], [-0.89, 6.73, 49.85], [-3.3, 5.59, 50.18], [-11.7, 4.46, 47.18], [-3.3, 5.59, 46.58], [-11.7, 4.46, 43.67], [-8.1, 3.32, 43.07], [-0.9, 6.73, 40.54], [-2.1, 3.32, 40.54], [-11.7, 4.46, 40.54], [-3.3, 5.59, 38.02], [-11.7, 4.46, 37.42], [-8.1, 3.32, 34.51], [-11.7, 4.46, 33.91], [-2.07, 3.28, 31.43], [-0.89, 6.79, 31.46], [-3.36, 5.55, 31.12], [-11.77, 4.65, 29.03], [-3.35, 5.45, 28.47], [-3.3, 5.59, 52.82], [-6.89, 6.73, 52.25], [-9.3, 5.59, 49.8], [-8.09, 9.01, 49.85], [-10.5, 7.87, 50.18], [-6.9, 6.73, 47.18], [-10.5, 7.87, 46.58], [-6.9, 6.73, 43.67], [-3.3, 5.59, 43.07], [-8.1, 9.01, 40.54], [-9.3, 5.59, 40.54], [-6.9, 6.73, 40.54], [-10.5, 7.87, 38.02], [-6.9, 6.73, 37.42], [-3.3, 5.59, 34.51], [-6.9, 6.73, 33.91], [-9.32, 5.59, 31.42], [-8.16, 9.0, 31.51], [-10.54, 7.92, 31.47], [-7.07, 6.61, 28.82], [-10.43, 7.88, 28.34], [-5.7, 10.14, 52.82], [-9.29, 11.28, 52.25], [-11.7, 10.14, 49.8], [-10.49, 2.18, 49.85], [-0.9, 1.04, 50.18], [-9.3, 11.28, 47.18], [-0.9, 1.04, 46.58], [-9.3, 11.28, 43.67], [-5.7, 10.14, 43.07], [-10.5, 2.18, 40.54], [-11.7, 10.14, 40.54], [-9.3, 11.28, 40.54], [-0.9, 1.04, 38.02], [-9.3, 11.28, 37.42], [-5.7, 10.14, 34.51], [-9.3, 11.28, 33.91], [-11.68, 10.25, 31.25], [-10.48, 2.21, 31.43], [-0.88, 1.05, 31.82], [-9.16, 0.01, 28.91], [-0.92, 1.7, 27.62], [-0.9, 1.04, 52.82], [-4.49, 2.18, 52.25], [-6.9, 1.04, 49.8], [-5.69, 4.45, 49.85], [-8.1, 3.32, 50.18], [-4.5, 2.18, 47.18], [-8.1, 3.32, 46.58], [-4.5, 2.18, 43.67], [-0.9, 1.04, 43.07], [-5.7, 4.46, 40.54], [-6.9, 1.04, 40.54], [-4.5, 2.18, 40.54], [-8.1, 3.32, 38.02], [-4.5, 2.18, 37.42], [-0.9, 1.04, 34.51], [-4.5, 2.18, 33.91], [-6.85, 1.04, 31.5], [-5.75, 4.4, 31.38], [-8.1, 3.31, 31.63], [-4.35, 1.86, 28.76], [-8.0, 3.17, 28.21], [-10.5, 7.87, 52.82], [-2.1, 9.0, 52.25], [-4.5, 7.87, 49.8], [-3.29, 11.28, 49.85], [-5.7, 10.14, 50.18], [-2.1, 9.01, 47.18], [-5.7, 10.14, 46.58], [-2.1, 9.01, 43.67], [-10.5, 7.87, 43.07], [-3.3, 11.28, 40.54], [-4.5, 7.87, 40.54], [-2.1, 9.01, 40.54], [-5.7, 10.14, 38.02], [-2.1, 9.01, 37.42], [-10.5, 7.87, 34.51], [-2.1, 9.01, 33.91], [-4.51, 7.82, 31.53], [-3.2, 11.26, 31.44], [-5.69, 10.08, 31.51], [-2.02, 9.03, 28.61], [-5.74, 9.94, 28.72]], "relaxed_positions_A": [[-6.0, 2.47, 8.33], [-8.0, 1.45, 7.66], [-8.0, 0.02, 9.78], [-6.0, 4.16, 9.95], [-6.0, 2.83, 11.93], [-8.0, 1.53, 11.87], [-8.0, 0.0, 13.9], [-6.0, 4.14, 13.9], [-6.0, 2.84, 15.9], [-8.0, 1.55, 15.9], [-8.0, 0.0, 17.9], [-6.0, 4.14, 17.9], [-6.0, 2.84, 19.9], [-8.0, 1.55, 19.9], [-8.01, 0.02, 21.97], [-6.0, 4.12, 21.9], [-6.05, 2.85, 23.93], [-8.0, 1.48, 24.06], [-8.13, 11.2, 26.11], [-5.99, 4.08, 25.94], [-6.0, 8.16, 8.33], [-8.0, 7.14, 7.66], [-8.0, 5.71, 9.78], [-6.0, 9.85, 9.95], [-6.0, 8.52, 11.93], [-8.0, 7.21, 11.87], [-8.0, 5.69, 13.9], [-6.0, 9.83, 13.9], [-6.0, 8.53, 15.9], [-8.0, 7.24, 15.9], [-8.0, 5.69, 17.9], [-6.0, 9.83, 17.9], [-6.0, 8.53, 19.9], [-8.0, 7.24, 19.9], [-7.97, 5.69, 21.92], [-5.99, 9.87, 21.84], [-6.02, 8.67, 23.86], [-7.93, 7.26, 23.92], [-7.8, 5.88, 26.04], [-5.98, 9.88, 25.85], [-2.0, 2.47, 8.33], [-4.0, 1.45, 7.66], [-4.0, 0.02, 9.78], [-2.0, 4.16, 9.95], [-2.0, 2.83, 11.93], [-4.0, 1.53, 11.87], [-4.0, 0.0, 13.9], [-2.0, 4.14, 13.9], [-2.0, 2.84, 15.9], [-4.0, 1.55, 15.9], [-4.0, 0.0, 17.9], [-2.0, 4.14, 17.9], [-2.0, 2.84, 19.9], [-4.0, 1.55, 19.9], [-3.98, 11.38, 21.93], [-1.99, 4.16, 21.87], [-2.01, 2.84, 23.84], [-4.02, 1.59, 23.92], [-4.09, 0.2, 26.05], [-2.08, 3.94, 25.92], [-2.0, 8.16, 8.33], [-4.0, 7.14, 7.66], [-4.0, 5.71, 9.78], [-2.0, 9.85, 9.95], [-2.0, 8.52, 11.93], [-4.0, 7.21, 11.87], [-4.0, 5.69, 13.9], [-2.0, 9.83, 13.9], [-2.0, 8.53, 15.9], [-4.0, 7.24, 15.9], [-4.0, 5.69, 17.9], [-2.0, 9.83, 17.9], [-2.0, 8.53, 19.9], [-4.0, 7.24, 19.9], [-4.01, 5.7, 21.87], [-1.98, 9.81, 21.91], [-1.95, 8.63, 24.01], [-3.99, 7.37, 23.86], [-4.03, 5.33, 25.2], [-2.05, 9.91, 26.03], [-10.0, 2.47, 8.33], [-0.0, 1.45, 7.66], [-12.0, 0.02, 9.78], [-10.0, 4.16, 9.95], [-10.0, 2.83, 11.93], [-12.0, 1.53, 11.87], [0.0, 0.0, 13.9], [-10.0, 4.14, 13.9], [-10.0, 2.84, 15.9], [0.0, 1.55, 15.9], [0.0, 0.0, 17.9], [-10.0, 4.14, 17.9], [-10.0, 2.84, 19.9], [0.0, 1.55, 19.9], [0.01, 0.02, 21.88], [-9.99, 4.18, 21.86], [-9.86, 2.94, 23.87], [-11.92, 1.67, 23.91], [-11.98, 10.87, 25.11], [-9.74, 4.14, 25.86], [-10.0, 8.16, 8.33], [-0.0, 7.14, 7.66], [-12.0, 5.71, 9.78], [-10.0, 9.85, 9.95], [-10.0, 8.52, 11.93], [-12.0, 7.21, 11.87], [0.0, 5.69, 13.9], [-10.0, 9.83, 13.9], [-10.0, 8.53, 15.9], [0.0, 7.24, 15.9], [0.0, 5.69, 17.9], [-10.0, 9.83, 17.9], [-10.0, 8.53, 19.9], [0.0, 7.24, 19.9], [-0.01, 5.74, 21.99], [-10.0, 9.81, 21.87], [-10.0, 8.41, 23.81], [-0.03, 7.15, 24.14], [-11.94, 5.23, 26.05], [-10.0, 9.6, 25.76], [-8.13, 3.21, 53.03], [-11.72, 4.35, 52.46], [-2.13, 3.21, 50.01], [-0.92, 6.63, 50.05], [-3.32, 5.49, 50.39], [-11.73, 4.35, 47.39], [-3.33, 5.49, 46.79], [-11.73, 4.35, 43.88], [-8.13, 3.21, 43.27], [-0.93, 6.63, 40.75], [-2.13, 3.21, 40.75], [-11.73, 4.35, 40.75], [-3.33, 5.49, 38.23], [-11.73, 4.35, 37.63], [-8.13, 3.21, 34.72], [-11.73, 4.35, 34.11], [-2.09, 3.18, 31.61], [-0.91, 6.67, 31.7], [-3.42, 5.4, 31.37], [-11.8, 4.55, 29.12], [-3.32, 5.45, 28.66], [-3.33, 5.49, 53.03], [-6.92, 6.62, 52.46], [-9.33, 5.49, 50.01], [-8.12, 8.9, 50.05], [-10.52, 7.76, 50.39], [-6.93, 6.63, 47.39], [-10.53, 7.77, 46.79], [-6.93, 6.63, 43.88], [-3.33, 5.49, 43.27], [-8.13, 8.9, 40.75], [-9.33, 5.49, 40.75], [-6.93, 6.63, 40.75], [-10.53, 7.77, 38.23], [-6.93, 6.63, 37.63], [-3.33, 5.49, 34.72], [-6.93, 6.63, 34.11], [-9.38, 5.51, 31.58], [-8.18, 8.9, 31.65], [-10.54, 7.81, 31.93], [-7.21, 6.57, 28.92], [-10.76, 7.98, 28.28], [-5.73, 10.04, 53.03], [-9.32, 11.17, 52.46], [-11.73, 10.04, 50.01], [-10.52, 2.08, 50.05], [-0.92, 0.94, 50.39], [-9.33, 11.18, 47.39], [-0.93, 0.94, 46.79], [-9.33, 11.18, 43.88], [-5.73, 10.04, 43.27], [-10.53, 2.08, 40.75], [-11.73, 10.04, 40.75], [-9.33, 11.18, 40.75], [-0.93, 0.94, 38.23], [-9.33, 11.18, 37.63], [-5.73, 10.04, 34.72], [-9.33, 11.18, 34.11], [-11.73, 10.1, 31.54], [-10.5, 2.1, 31.61], [-0.88, 0.96, 32.05], [-9.16, -0.07, 29.0], [-1.04, 1.38, 27.84], [-0.93, 0.94, 53.03], [-4.52, 2.07, 52.46], [-6.93, 0.94, 50.01], [-5.72, 4.35, 50.05], [-8.12, 3.21, 50.39], [-4.53, 2.08, 47.39], [-8.13, 3.21, 46.79], [-4.53, 2.08, 43.88], [-0.93, 0.94, 43.27], [-5.73, 4.35, 40.75], [-6.93, 0.94, 40.75], [-4.53, 2.08, 40.75], [-8.13, 3.22, 38.23], [-4.53, 2.08, 37.63], [-0.93, 0.94, 34.72], [-4.53, 2.08, 34.11], [-6.87, 0.94, 31.65], [-5.81, 4.34, 31.57], [-8.14, 3.21, 31.91], [-4.39, 1.79, 28.87], [-8.01, 3.12, 28.25], [-10.53, 7.76, 53.03], [-2.12, 8.9, 52.46], [-4.53, 7.76, 50.01], [-3.32, 11.18, 50.05], [-5.72, 10.04, 50.39], [-2.13, 8.9, 47.39], [-5.73, 10.04, 46.79], [-2.13, 8.9, 43.88], [-10.53, 7.76, 43.27], [-3.33, 11.18, 40.75], [-4.53, 7.76, 40.75], [-2.13, 8.9, 40.75], [-5.73, 10.04, 38.23], [-2.13, 8.9, 37.63], [-10.53, 7.76, 34.72], [-2.13, 8.9, 34.11], [-4.47, 7.75, 31.75], [-3.24, 11.17, 31.66], [-5.75, 9.99, 31.73], [-2.16, 8.86, 29.36], [-5.62, 9.81, 28.81]], "largest_force_eV_per_A": 0.053}, "notes_on_the_results": {"warnings": ["The crystals have begun to react or mix, and the values include that. These atoms have lost at least half of their shortest bonds to their own crystal, and are bonded to the other: 1 Ba of Ba₄Sb₂O (from O to P)."]}, "run_times": ["structure search with the learned potential PET-MAD and D3 (225 atoms): 479 s on 16 vCPUs (AMD EPYC).", "r²SCAN+rVV10 potentials and edges of a bulk crystal in our DFT code, 2 runs (4 to 7 atoms): 5 to 7 s each on 16 vCPUs (AMD EPYC).", "HSE06 band edges of a bulk crystal in our DFT code, 2 runs (4 to 7 atoms): 7 s each on 16 vCPUs (AMD EPYC).", "r²SCAN+rVV10 relaxation of a slab in our DFT code, 5 runs (105 to 225 atoms): 45 to 1,325 s each on 16 vCPUs (AMD EPYC, Intel Xeon).", "r²SCAN+rVV10 single point of a slab in our DFT code, 5 runs (105 to 225 atoms): 48 to 320 s each on 16 vCPUs (AMD EPYC, Intel Xeon)."]}